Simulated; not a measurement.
{"material": "P2₁/m Pt₆Si₅(001) on P-3m1 CaMg₂Sb₂(0001)", "family": "metals on semiconductors and insulators", "design": {"substrate": "CaMg2Sb2", "film": "Pt6Si5", "fit": 1}, "method": "One abrupt interface between two stoichiometric slabs in vacuum, at 0 K, with the film strained to the substrate. Indices are on the axes of each space group's standard setting. Each crystal was relaxed beforehand in r²SCAN+rVV10 in VASP. The learned potential PET-MAD ranked its faces and endings, and with D3 chose the arrangement, and but for magnetic metals and some other magnets set the film's thinning and inner displacements and each slab's far face, which DFT holds as they are. r²SCAN+rVV10 in our DFT code (PAW, 480 eV, dipole correction) relaxed up to 6 Å on each side of the interface, and the same atoms of each slab alone, for up to three pairs of endings. The values are those of the pair with the highest work of separation less the cost of its two cuts, which is the potential's less what the bare slabs gain in DFT. Band edges are those of the unstrained bulk crystals in HSE06, plus any spin–orbit shift from r²SCAN in VASP, lined up by the atoms' potentials in each slab's middle, and followed to the interface along any field there.", "check_against_measurements": {"summary": "The barriers were compared with published measurements on 249 pairs, whatever face was measured and with a pair's two barriers related by its measured gap, and were 0.45 eV off for electrons and 0.53 for holes (root mean square), with the largest misses on wide gaps. Their differences between two substrates under one metal beat predicting none, though for electrons only narrowly without the gaps of over 5 eV, but those between two metals on one substrate didn't: they were 0.44 eV off against 0.38, though 70% of those measured at 0.2 eV or more had the right sign. The works were compared with those of 62 pairs, mostly from liquid drops on ceramics or glass and then raised by 28% (the median by which the solid metals' calculated surface energies exceed their liquids' measured surface tensions), and were 0.76 J/m² too high on average, most of all on nitrides, SiC and diamond, and their differences were worse than predicting none (1.04 against 0.54 J/m²). The dipole is unchecked. Where two metals' barriers were calculated to differ by 0.65 eV or more, the measured difference was typically a third of that, so a ranking of metals is the calculation's, and may not hold in real contacts. The 25 electron barriers that were calculated at 0.6 eV or less, with 1.5 eV or more for holes, were 0.5 eV too low on average. About a fifth of the library was added after this comparison: most of its magnets, ordered alloys and semimetals, every crystal of over 24 atoms, and those with Pr, Nd or a noble gas. Eleven electron barriers with those metals, seven of them Cr's, were then 0.77 eV off, or 0.43 without Cr on BN, which was 2.2 eV too low. Three more were stopped unfinished.", "properties": {"electron barrier": {"bar": "missed, with an error in a change of substrate of 0.63 eV, against a bar of 0.40 and 1.31 for predicting no change", "least_change_taken_as_resolved": "0.65 eV"}, "hole barrier": {"bar": "missed, with an error in a change of substrate of 0.80 eV, against a bar of 0.40 and 1.71 for predicting no change", "least_change_taken_as_resolved": "0.8 eV"}}, "failed": {"a barrier's change between two metals on one substrate": "an error of 0.44 eV, against a bar of 0.40 and 0.38 for predicting no change", "work of separation": "an error in a change of 1.04 J/m², against a bar of 0.45 and 0.54 for predicting no change"}}, "known_limit": "Against measurements of liquid metals on crystals with a gap, this method's works of separation did worse than predicting no change. They are those of ideal, clean faces, and can be many times the measured ones, above all on diamond, SiC and nitrides.", "warnings": ["Nothing tests how far the two crystals would react in time, or whether this interface could be grown. Other faces, endings or oxygen contents can give very different values."], "substrate": {"formula": "CaMg2Sb2", "space_group": "P-3m1", "lattice_lengths_A": [4.652, 4.652, 7.538], "face": "(0001)", "cells_in_the_ending": 1, "outer_planes_before_relaxing": "Mg, Sb at 0.9 Å, Ca at 2.8 Å", "on_the_relaxed_bare_face": "each element's outermost atom lies at a depth of 0.0 Å for Mg, 0.6 Å for Sb and 2.6 Å for Ca", "hse06_gap_eV": 1.17, "r2scan_rvv10_gap_without_spin_orbit_coupling_eV": 1.15, "spin_orbit_coupling_included": true, "bare_ionisation_energy_eV": 3.88, "bare_electron_affinity_eV": 2.7}, "film": {"formula": "Pt6Si5", "space_group": "P2_1/m", "lattice_lengths_A": [6.174, 3.518, 15.455], "face": "(001)", "cells_in_the_ending": 1, "outer_planes_before_relaxing": "Pt, PtSi at 0.4 Å, Si at 1.7 Å, PtSi at 2.6 Å", "on_the_relaxed_bare_face": "each element's outermost atom lies at a depth of 0.0 Å for Pt and 0.0 Å for Si", "note": "The lattice lengths are the unstrained crystal's, and the bare levels the strained film's.", "bare_work_function_eV": 5.17}, "fit": "6 cells of Pt₆Si₅(001) on 7 of CaMg₂Sb₂(0001), with [130] along [5-4-10], in 131.2 Å² and 237 atoms; the film is strained by +1.0% and −0.3% in the plane and −0.1% along its normal", "values": {"electron_barrier_eV": 0.45, "hole_barrier_eV": 0.73, "work_of_separation_J_per_m2": 1.67, "shortest_distance_across_A": 2.58, "interface_dipole_eV": 2.02}, "standard_errors": {}, "definitions": {"electron_barrier_eV": "The substrate's conduction edge less the Fermi level.", "hole_barrier_eV": "The Fermi level less the substrate's valence edge.", "work_of_separation_J_per_m2": "The energy to part the interface into two relaxed slabs, with the film still strained.", "shortest_distance_across_A": "The shortest distance between an atom of the substrate and one of the film.", "interface_dipole_eV": "How far joining raises the film's levels against the substrate's, from where a common vacuum level puts them."}, "search": ["the learned potential PET-MAD, with D3's dispersion, relaxed 96 placings of 3 pairs of endings, and has a work of separation of 1.81 J/m² for this one", "CaMg₂Sb₂ ends, before relaxing and in one cell of its face, in Mg, Sb at 0.9 Å, Ca at 2.8 Å", "Pt₆Si₅ ends, before relaxing and in one cell of its face, in Pt, PtSi at 0.4 Å, Si at 1.7 Å, PtSi at 2.6 Å"], "other_endings": ["in the same DFT with Pt₆Si₅ ending in PtSi, Pt at 0.4 Å, Pt at 2.0 Å, PtSi at 2.3 Å, which ranks 0.17 J/m² behind: electron barrier 0.53 eV, hole barrier 0.64 eV, dipole +1.98 eV and work of separation 1.68 J/m², with a bare work function of 5.21 eV for Pt₆Si₅ and Pt–Mg nearest across (its joined cell's furthest atom, of Mg, moved 1.49 Å; less sure, for a rearranged joined cell and the start of a reaction or of mixing)", "in the same DFT with Pt₆Si₅ ending in Si, PtSi at 0.8 Å, Pt₂ at 2.5 Å, which ranks 0.56 J/m² behind: electron barrier 0.90 eV, hole barrier 0.28 eV, dipole +1.40 eV and work of separation 1.23 J/m², with a bare work function of 5.00 eV for Pt₆Si₅ and Si–Sb nearest across (its joined cell's furthest atom, of Mg, moved 2.20 Å; less sure, for a rearranged joined cell, a rearranged bare slab and the start of a reaction or of mixing)"], "bonding": "shortest distance across 2.58 Å (Pt–Mg, the film's atom first); contacts within 1.17 times their covalent radii and 0.7 Å of both atoms' shortest: Pt–Mg 13.0 per nm² at 2.58–3.23 Å, Si–Mg 3.8 per nm² at 2.60–2.85 Å, Pt–Sb 7.6 per nm² at 2.71–3.19 Å", "structure": {"cell_A": [[-2.326, 12.086, 0.0], [-9.304, -8.057, 0.0], [0.0, 0.0, 50.4]], "symbols": "Mg Sb Ca Sb Mg Mg Sb Ca Sb Mg Mg Sb Ca Sb Mg Mg Sb Ca Sb Mg Mg Sb Ca Sb Mg Mg Sb Ca Sb Mg Mg Sb Ca Sb Mg Mg Sb Ca Sb Mg Mg Sb Ca Sb Mg Mg Sb Ca Sb Mg Mg Sb Ca Sb Mg Mg Sb Ca Sb Mg Mg Sb Ca Sb Mg Mg Sb Ca Sb Mg Mg Sb Ca Sb Mg Mg Sb Ca Sb Mg Mg Sb Ca Sb Mg Mg Sb Ca Sb Mg Mg Sb Ca Sb Mg Mg Sb Ca Sb Mg Mg Sb Ca Sb Mg Pt Si Pt Si Pt Si Pt Pt Si Si Pt Pt Si Si Pt Pt Si Pt Si Pt Si Pt Pt Si Pt Si Pt Si Pt Pt Si Si Pt Pt Si Si Pt Pt Si Pt Si Pt Si Pt Pt Si Pt Si Pt Si Pt Pt Si Si Pt Pt Si Si Pt Pt Si Pt Si Pt Si Pt Pt Si Pt Si Pt Si Pt Pt Si Si Pt Pt Si Si Pt Pt Si Pt Si Pt Si Pt Pt Si Pt Si Pt Si Pt Pt Si Si Pt Pt Si Si Pt Pt Si Pt Si Pt Si Pt Pt Si Pt Si Pt Si Pt Pt Si Si Pt Pt Si Si Pt Pt Si Pt Si Pt Si Pt", "substrate_atoms": 105, "positions_from_the_learned_potential_A": [[-4.65, -2.68, 7.39], [-6.98, -1.34, 7.99], [-6.97, -4.03, 9.94], [-4.65, -2.69, 11.77], [-6.98, -1.34, 12.7], [-4.65, -2.69, 14.67], [-6.98, -1.34, 15.6], [-6.98, -4.03, 17.45], [-4.65, -2.69, 19.31], [-6.98, -1.34, 20.23], [-4.65, -2.69, 22.21], [-7.01, -1.36, 23.18], [-7.03, -4.08, 25.03], [-4.49, -2.85, 26.44], [-6.57, -2.0, 27.85], [-6.98, 1.35, 7.39], [-9.3, 2.69, 7.99], [-9.3, 0.0, 9.94], [-6.98, 1.34, 11.77], [-9.3, 2.69, 12.7], [-6.98, 1.34, 14.67], [-9.3, 2.69, 15.6], [-9.3, -0.0, 17.45], [-6.98, 1.34, 19.31], [-9.3, 2.69, 20.23], [-6.98, 1.34, 22.21], [-9.28, 2.69, 23.18], [-9.19, 0.03, 25.06], [-7.06, 1.36, 27.28], [-10.21, 3.06, 27.94], [-2.33, 1.35, 7.39], [-4.65, 2.69, 7.99], [-4.65, 0.0, 9.94], [-2.33, 1.34, 11.77], [-4.65, 2.69, 12.7], [-2.33, 1.34, 14.67], [-4.65, 2.69, 15.6], [-4.65, -0.0, 17.45], [-2.33, 1.34, 19.31], [-4.65, 2.69, 20.23], [-2.33, 1.34, 22.21], [-4.67, 2.7, 23.2], [-4.74, -0.04, 24.94], [-2.53, 1.11, 26.7], [-4.61, 2.82, 27.33], [-4.65, 5.38, 7.39], [-6.98, 6.72, 7.99], [-6.97, 4.03, 9.94], [-4.65, 5.37, 11.77], [-6.98, 6.71, 12.7], [-4.65, 5.37, 14.67], [-6.98, 6.71, 15.6], [-6.98, 4.03, 17.45], [-4.65, 5.37, 19.31], [-6.98, 6.71, 20.23], [-4.65, 5.37, 22.21], [-7.01, 6.69, 23.15], [-7.05, 4.06, 25.14], [-4.37, 5.51, 26.69], [-6.38, 6.91, 27.87], [-9.31, 5.38, 7.39], [-9.3, -5.37, 7.99], [-11.63, 4.03, 9.94], [-9.3, 5.37, 11.77], [-9.3, -5.37, 12.7], [-9.3, 5.37, 14.67], [-9.3, -5.37, 15.6], [0.0, 0.0, 17.45], [-9.3, 5.37, 19.31], [-9.3, -5.37, 20.23], [-9.3, 5.37, 22.21], [-9.3, -5.35, 23.15], [-0.05, 0.09, 24.84], [-9.23, 5.55, 27.09], [-9.66, -5.58, 27.62], [-9.31, -2.68, 7.39], [-2.33, 6.72, 7.99], [-2.32, 4.03, 9.94], [-9.3, -2.69, 11.77], [-2.33, 6.71, 12.7], [-9.3, -2.69, 14.67], [-2.33, 6.71, 15.6], [-2.33, 4.03, 17.45], [-9.3, -2.69, 19.31], [-2.33, 6.71, 20.23], [-9.3, -2.69, 22.21], [-2.27, 6.7, 23.12], [-2.26, 4.02, 24.96], [-9.37, -2.75, 27.23], [-2.24, 7.14, 27.49], [-2.33, 9.4, 7.39], [-2.33, -1.34, 7.99], [-4.65, 8.06, 9.94], [-2.33, 9.4, 11.77], [-2.33, -1.34, 12.7], [-2.33, 9.4, 14.67], [-2.33, -1.34, 15.6], [-4.65, 8.06, 17.45], [-2.33, 9.4, 19.31], [-2.33, -1.34, 20.23], [-2.33, 9.4, 22.21], [-2.34, -1.33, 23.07], [-4.59, 8.0, 24.73], [-2.39, 9.53, 26.33], [-2.32, -1.52, 27.53], [-2.48, 0.7, 43.01], [-5.34, -1.79, 42.9], [-5.34, 0.56, 42.86], [-3.82, 1.88, 41.49], [-1.44, 1.6, 40.57], [-5.92, 0.07, 40.64], [-3.89, 1.83, 39.06], [-4.44, -1.0, 38.99], [-1.63, 1.43, 38.14], [-5.12, 0.74, 37.28], [-3.38, 2.29, 36.32], [-5.0, -1.51, 36.27], [-3.26, 0.03, 35.31], [-6.75, -0.66, 34.45], [-3.9, 1.79, 33.6], [-4.44, -1.06, 33.49], [-2.58, 0.61, 31.93], [-6.87, -0.84, 32.05], [-4.59, -1.12, 31.01], [-3.13, 0.19, 29.59], [-3.07, 2.53, 29.76], [-6.16, 0.01, 29.48], [-7.13, -3.33, 43.01], [-0.69, 2.23, 42.9], [-9.99, -3.47, 42.86], [-8.47, -2.15, 41.49], [-6.09, -2.43, 40.57], [-1.27, 4.09, 40.64], [-8.54, -2.2, 39.06], [-9.09, -5.03, 38.99], [-6.28, -2.59, 38.14], [-9.77, -3.28, 37.28], [-8.03, -1.74, 36.32], [-9.65, -5.54, 36.27], [-7.91, -4.0, 35.31], [-2.1, 3.37, 34.45], [-8.59, -2.24, 33.63], [-9.14, -5.1, 33.52], [-7.23, -3.42, 31.99], [-2.26, 3.24, 31.99], [-9.28, -5.21, 31.09], [-7.89, -3.8, 29.7], [-7.91, -1.47, 30.03], [-1.38, 4.1, 29.49], [-2.48, 10.1, 43.01], [-5.34, 7.61, 42.9], [-3.01, -2.13, 42.86], [-1.5, -0.8, 41.49], [-10.74, 2.94, 40.57], [-3.59, -2.62, 40.64], [-1.56, -0.86, 39.06], [-4.44, 8.4, 38.99], [-10.93, 2.78, 38.14], [-2.8, -1.94, 37.28], [-1.05, -0.4, 36.32], [-5.0, 7.89, 36.27], [-3.26, 9.43, 35.31], [-4.43, -3.35, 34.45], [-1.58, -0.89, 33.57], [-4.52, 8.38, 33.47], [-2.6, 10.0, 31.9], [-4.63, -3.49, 31.94], [-4.66, 8.26, 30.95], [-3.07, 9.48, 29.56], [-0.82, -0.21, 29.79], [-3.86, -2.75, 29.32], [-7.13, 6.07, 43.01], [-9.99, 3.58, 42.9], [-7.67, -6.16, 42.86], [-6.15, -4.83, 41.49], [-6.09, 6.97, 40.57], [-8.25, -6.65, 40.64], [-6.21, -4.89, 39.06], [-9.09, 4.37, 38.99], [-6.28, 6.81, 38.14], [-7.45, -5.97, 37.28], [-5.7, -4.43, 36.32], [-9.65, 3.86, 36.27], [-7.91, 5.4, 35.31], [-9.08, -7.38, 34.45], [-6.24, -4.92, 33.6], [-9.14, 4.32, 33.53], [-7.28, 5.95, 31.96], [-9.24, -7.56, 31.93], [-9.2, 4.13, 31.11], [-7.86, 5.48, 29.63], [-5.62, -4.25, 29.9], [-8.3, -6.78, 29.46], [-9.45, -0.64, 43.01], [-3.01, 4.92, 42.9], [-3.01, 7.27, 42.86], [-10.8, 0.54, 41.49], [-8.42, 0.26, 40.57], [-3.59, 6.78, 40.64], [-10.87, 0.48, 39.06], [-2.12, 5.71, 38.99], [-8.61, 0.09, 38.14], [-2.8, 7.46, 37.28], [-10.36, 0.94, 36.32], [-2.68, 5.2, 36.27], [-10.24, -1.31, 35.31], [-4.43, 6.05, 34.45], [-1.66, 8.56, 33.62], [-2.2, 5.69, 33.54], [-9.64, -0.76, 32.07], [-4.72, 5.93, 31.98], [-2.44, 5.57, 31.13], [-10.19, -1.25, 29.79], [-10.05, 1.05, 29.85], [-3.89, 6.54, 29.41], [-4.8, 3.38, 43.01], [-7.67, 0.89, 42.9], [-7.67, 3.24, 42.86], [-6.15, 4.57, 41.49], [-3.76, 4.28, 40.57], [-8.25, 2.75, 40.64], [-6.21, 4.51, 39.06], [-6.77, 1.68, 38.99], [-3.96, 4.12, 38.14], [-7.45, 3.43, 37.28], [-5.7, 4.97, 36.32], [-7.33, 1.17, 36.27], [-5.59, 2.71, 35.31], [-9.08, 2.02, 34.45], [-6.26, 4.46, 33.62], [-6.83, 1.62, 33.61], [-4.8, 3.37, 32.02], [-9.27, 1.85, 32.01], [-6.91, 1.5, 31.28], [-5.41, 2.67, 29.84], [-5.58, 4.98, 29.85], [-8.22, 2.48, 29.49]], "relaxed_positions_A": [[-4.65, -2.68, 7.39], [-6.98, -1.34, 7.99], [-6.97, -4.03, 9.94], [-4.65, -2.69, 11.77], [-6.98, -1.34, 12.7], [-4.65, -2.69, 14.67], [-6.98, -1.34, 15.6], [-6.98, -4.03, 17.45], [-4.65, -2.69, 19.31], [-6.98, -1.34, 20.23], [-4.65, -2.69, 22.21], [-7.01, -1.37, 23.17], [-7.02, -4.07, 25.05], [-4.49, -2.82, 26.51], [-6.64, -1.98, 27.86], [-6.98, 1.35, 7.39], [-9.3, 2.69, 7.99], [-9.3, 0.0, 9.94], [-6.98, 1.34, 11.77], [-9.3, 2.69, 12.7], [-6.98, 1.34, 14.67], [-9.3, 2.69, 15.6], [-9.3, 0.0, 17.45], [-6.98, 1.34, 19.31], [-9.3, 2.69, 20.23], [-6.98, 1.34, 22.21], [-9.27, 2.7, 23.16], [-9.2, 0.04, 25.03], [-7.01, 1.4, 27.41], [-10.26, 3.04, 27.96], [-2.33, 1.35, 7.39], [-4.65, 2.69, 7.99], [-4.65, 0.0, 9.94], [-2.33, 1.34, 11.77], [-4.65, 2.69, 12.7], [-2.33, 1.34, 14.67], [-4.65, 2.69, 15.6], [-4.65, 0.0, 17.45], [-2.33, 1.34, 19.31], [-4.65, 2.69, 20.23], [-2.33, 1.34, 22.21], [-4.68, 2.7, 23.19], [-4.75, -0.06, 24.91], [-2.53, 1.1, 26.57], [-4.5, 2.86, 27.41], [-4.65, 5.38, 7.39], [-6.98, 6.72, 7.99], [-6.97, 4.03, 9.94], [-4.65, 5.37, 11.77], [-6.98, 6.71, 12.7], [-4.65, 5.37, 14.67], [-6.98, 6.71, 15.6], [-6.98, 4.03, 17.45], [-4.65, 5.37, 19.31], [-6.98, 6.71, 20.23], [-4.65, 5.37, 22.21], [-7.01, 6.69, 23.14], [-7.02, 4.09, 25.17], [-4.34, 5.55, 26.73], [-6.4, 6.9, 27.89], [-9.31, 5.38, 7.39], [-9.3, -5.37, 7.99], [-11.63, 4.03, 9.94], [-9.3, 5.37, 11.77], [-9.3, -5.37, 12.7], [-9.3, 5.37, 14.67], [-9.3, -5.37, 15.6], [0.0, 0.0, 17.45], [-9.3, 5.37, 19.31], [-9.3, -5.37, 20.23], [-9.3, 5.37, 22.21], [-9.29, -5.34, 23.12], [-0.01, 0.11, 24.84], [-9.28, 5.56, 27.11], [-9.77, -5.65, 27.74], [-9.31, -2.68, 7.39], [-2.33, 6.72, 7.99], [-2.32, 4.03, 9.94], [-9.3, -2.69, 11.77], [-2.33, 6.71, 12.7], [-9.3, -2.69, 14.67], [-2.33, 6.71, 15.6], [-2.33, 4.03, 17.45], [-9.3, -2.69, 19.31], [-2.33, 6.71, 20.23], [-9.3, -2.69, 22.21], [-2.27, 6.69, 23.11], [-2.25, 4.01, 24.96], [-9.41, -2.81, 27.26], [-2.21, 7.22, 27.55], [-2.33, 9.4, 7.39], [-2.33, -1.34, 7.99], [-4.65, 8.06, 9.94], [-2.33, 9.4, 11.77], [-2.33, -1.34, 12.7], [-2.33, 9.4, 14.67], [-2.33, -1.34, 15.6], [-4.65, 8.06, 17.45], [-2.33, 9.4, 19.31], [-2.33, -1.34, 20.23], [-2.33, 9.4, 22.21], [-2.34, -1.33, 23.06], [-4.62, 8.01, 24.75], [-2.37, 9.54, 26.22], [-2.26, -1.5, 27.56], [-2.49, 0.69, 43.05], [-5.35, -1.8, 42.94], [-5.35, 0.55, 42.9], [-3.84, 1.87, 41.53], [-1.45, 1.59, 40.61], [-5.93, 0.06, 40.68], [-3.9, 1.82, 39.1], [-4.46, -1.01, 39.03], [-1.64, 1.43, 38.18], [-5.14, 0.74, 37.32], [-3.39, 2.28, 36.36], [-5.01, -1.52, 36.31], [-3.27, 0.02, 35.34], [-6.77, -0.67, 34.49], [-3.91, 1.76, 33.65], [-4.47, -1.08, 33.54], [-2.52, 0.66, 31.98], [-6.88, -0.84, 32.1], [-4.59, -1.14, 31.09], [-3.11, 0.16, 29.68], [-3.08, 2.5, 29.82], [-6.1, -0.02, 29.56], [-7.14, -3.34, 43.05], [-0.7, 2.23, 42.94], [-10.01, -3.48, 42.9], [-8.49, -2.15, 41.53], [-6.1, -2.44, 40.61], [-1.28, 4.09, 40.68], [-8.55, -2.21, 39.1], [-9.11, -5.04, 39.03], [-6.3, -2.6, 38.18], [-9.79, -3.29, 37.32], [-8.04, -1.75, 36.36], [-9.67, -5.55, 36.31], [-7.93, -4.01, 35.34], [-2.12, 3.36, 34.49], [-8.62, -2.25, 33.67], [-9.14, -5.1, 33.55], [-7.26, -3.42, 32.07], [-2.29, 3.24, 32.03], [-9.29, -5.2, 31.13], [-7.88, -3.79, 29.77], [-7.9, -1.46, 30.07], [-1.38, 4.09, 29.54], [-2.49, 10.09, 43.05], [-5.35, 7.6, 42.94], [-3.03, -2.14, 42.9], [-1.51, -0.81, 41.53], [-10.75, 2.93, 40.61], [-3.61, -2.63, 40.68], [-1.58, -0.87, 39.1], [-4.46, 8.39, 39.03], [-10.95, 2.77, 38.18], [-2.81, -1.95, 37.32], [-1.07, -0.41, 36.36], [-5.01, 7.88, 36.31], [-3.27, 9.42, 35.34], [-4.44, -3.36, 34.49], [-1.6, -0.88, 33.62], [-4.53, 8.36, 33.51], [-2.58, 10.02, 31.99], [-4.63, -3.49, 31.97], [-4.67, 8.24, 31.02], [-3.09, 9.49, 29.68], [-0.79, -0.22, 29.84], [-3.83, -2.73, 29.38], [-7.14, 6.06, 43.05], [-10.01, 3.57, 42.94], [-7.68, -6.17, 42.9], [-6.16, -4.84, 41.53], [-6.1, 6.96, 40.61], [-8.26, -6.66, 40.68], [-6.23, -4.9, 39.1], [-9.11, 4.36, 39.03], [-6.3, 6.8, 38.18], [-7.46, -5.98, 37.32], [-5.72, -4.43, 36.36], [-9.67, 3.85, 36.31], [-7.93, 5.39, 35.34], [-9.09, -7.38, 34.49], [-6.24, -4.94, 33.64], [-9.16, 4.31, 33.57], [-7.24, 5.98, 32.0], [-9.23, -7.54, 31.99], [-9.19, 4.15, 31.17], [-7.85, 5.51, 29.7], [-5.61, -4.22, 29.91], [-8.28, -6.8, 29.51], [-9.47, -0.65, 43.05], [-3.03, 4.91, 42.94], [-3.03, 7.26, 42.9], [-10.81, 0.53, 41.53], [-8.43, 0.25, 40.61], [-3.61, 6.77, 40.68], [-10.88, 0.48, 39.1], [-2.13, 5.7, 39.03], [-8.62, 0.08, 38.18], [-2.81, 7.45, 37.32], [-10.37, 0.94, 36.36], [-2.69, 5.19, 36.31], [-10.25, -1.32, 35.34], [-4.44, 6.04, 34.49], [-1.66, 8.53, 33.66], [-2.21, 5.67, 33.57], [-9.6, -0.73, 32.11], [-4.69, 5.91, 32.01], [-2.41, 5.58, 31.18], [-10.18, -1.25, 29.83], [-10.07, 1.06, 29.9], [-3.86, 6.56, 29.45], [-4.82, 3.38, 43.05], [-7.68, 0.88, 42.94], [-7.68, 3.23, 42.9], [-6.16, 4.56, 41.53], [-3.78, 4.28, 40.61], [-8.26, 2.74, 40.68], [-6.23, 4.5, 39.1], [-6.78, 1.68, 39.03], [-3.97, 4.11, 38.18], [-7.46, 3.42, 37.32], [-5.72, 4.96, 36.36], [-7.34, 1.16, 36.31], [-5.6, 2.71, 35.34], [-9.09, 2.02, 34.49], [-6.28, 4.46, 33.65], [-6.83, 1.61, 33.63], [-4.85, 3.32, 32.07], [-9.27, 1.86, 32.05], [-6.91, 1.5, 31.3], [-5.44, 2.69, 29.86], [-5.56, 5.0, 29.85], [-8.25, 2.5, 29.56]], "largest_force_eV_per_A": 0.065}, "run_times": ["structure search with the learned potential PET-MAD and D3 (237 atoms): 771 s on 16 vCPUs (AMD EPYC).", "r²SCAN+rVV10 potentials and edges of a bulk crystal in our DFT code (5 atoms): 6 s on 16 vCPUs (Intel Xeon).", "HSE06 band edges of a bulk crystal in our DFT code (5 atoms): 7 s on 16 vCPUs (AMD EPYC).", "r²SCAN+rVV10 relaxation of a slab in our DFT code, 7 runs (105 to 237 atoms): 98 to 2,124 s each on 16 vCPUs (Intel Xeon).", "r²SCAN+rVV10 single point of a slab in our DFT code, 3 runs (237 atoms): 567 to 1,094 s each on 60 vCPUs (AMD EPYC, Intel Xeon).", "r²SCAN+rVV10 single point of a slab in our DFT code, 4 runs (105 to 132 atoms): 228 to 414 s each on 16 vCPUs (Intel Xeon)."]}